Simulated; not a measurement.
{"material": "amorphous Si₆₇Y₃₃ oxynitride with 29% N", "family": "silicate, aluminate and oxynitride glasses", "design": {"Al": 0, "Mg": 0, "Sr": 0, "La": 0, "Y": 33, "Sc": 0, "Ta": 0, "Ti": 0, "nitrogen": 29}, "nominal_atomic_percent": {"Si": 25.74, "Y": 12.68, "O": 43.72, "N": 17.86}, "method": "One small cell of this glass, which a learned potential quenched from the melt. r²SCAN in the DFT code relaxed the atoms without spin, in a cell whose volume the potential had set, and HSE06 was run on the result. A gap lies between a cell's highest filled and lowest empty levels at Γ, so tail and defect states count. The formation energy is from the elements' crystals and O₂ and N₂ molecules, with no correction. The quench is many orders of magnitude faster than any real melt's, and the glass has no hydrogen or pores, so a deposited film may be denser or lighter. This composition may crystallise, unmix or lose nitrogen when it is really melted.", "check_against_measurements": "None of these values has been checked against measurements.", "atoms_in_the_cell": {"N": 14, "O": 34, "Si": 20, "Y": 10}, "shows_crystalline_order": false, "formation_energy_ev_per_atom": -2.581, "r2scan_gap_ev": 3.324, "hse06_gap_ev": 4.212, "relaxation": {"converged": true, "steps": 7, "energy_change_ev": -0.138, "largest_force_left_ev_per_angstrom": 0.046}, "structure_from_the_learned_potential": {"cubic_cell_side_angstrom": 10.068, "positions_angstrom": {"N": [[0.665, 2.148, 5.115], [6.596, 6.492, 5.869], [8.512, 4.434, 5.724], [8.296, 5.748, 8.146], [2.963, 3.916, 7.992], [1.519, 5.814, 9.688], [4.144, 6.291, 0.518], [6.947, 0.02, 9.984], [6.436, 2.606, 6.835], [0.161, 3.552, 8.544], [3.383, 4.193, 5.249], [8.779, 8.18, 9.309], [4.512, 9.374, 1.331], [2.328, 8.246, 1.776]], "O": [[5.756, 4.056, 1.156], [6.868, 8.794, 2.494], [6.19, 3.71, 4.369], [2.313, 5.647, 2.332], [7.833, 9.218, 6.239], [7.896, 5.498, 2.766], [9.213, 7.108, 5.69], [10.028, 0.225, 0.153], [1.564, 5.517, 6.887], [6.227, 7.666, 8.248], [2.944, 8.428, 9.212], [3.24, 9.688, 4.058], [9.563, 9.772, 4.434], [2.695, 3.679, 0.771], [0.072, 6.866, 2.057], [0.081, 4.3, 2.861], [6.149, 1.327, 2.09], [2.489, 1.058, 2.08], [5.54, 4.736, 8.728], [8.651, 0.724, 8.146], [4.096, 3.041, 3.156], [6.841, 6.393, 0.297], [1.676, 7.191, 4.35], [7.548, 3.235, 9.212], [0.635, 9.157, 6.672], [4.874, 2.169, 8.841], [2.216, 1.583, 9.143], [3.149, 1.364, 6.773], [4.891, 8.758, 6.385], [7.997, 2.018, 4.62], [9.425, 1.721, 2.585], [3.992, 6.459, 6.828], [9.018, 4.647, 0.603], [4.888, 5.781, 3.496]], "Si": [[8.124, 5.953, 6.381], [8.563, 9.868, 9.538], [9.506, 1.364, 4.193], [5.565, 5.368, 0.206], [3.312, 2.246, 8.142], [5.488, 7.288, 6.812], [6.248, 9.851, 1.443], [7.307, 3.245, 5.556], [6.15, 3.259, 8.336], [9.33, 5.413, 2.03], [1.615, 7.024, 2.766], [3.138, 9.642, 2.419], [3.206, 4.997, 6.683], [4.62, 4.311, 4.061], [8.789, 4.322, 9.04], [1.441, 4.691, 8.435], [7.575, 7.063, 9.048], [9.309, 8.802, 5.791], [2.672, 5.308, 0.767], [3.692, 8.015, 0.517]], "Y": [[2.699, 8.419, 5.905], [0.524, 1.384, 7.444], [0.565, 4.535, 4.966], [6.606, 7.005, 3.609], [6.498, 0.192, 7.503], [2.861, 1.883, 4.602], [0.848, 8.052, 9.854], [0.851, 2.161, 0.921], [7.442, 3.074, 2.469], [4.326, 2.238, 1.146]]}}, "structure_relaxed_by_dft": {"cubic_cell_side_angstrom": 10.068, "positions_angstrom": {"N": [[0.679, 2.127, 5.117], [6.586, 6.508, 5.872], [8.504, 4.464, 5.723], [8.283, 5.779, 8.144], [2.945, 3.911, 7.976], [1.508, 5.806, 9.684], [4.139, 6.293, 0.494], [6.93, 0.074, 9.999], [6.426, 2.61, 6.819], [0.147, 3.577, 8.459], [3.404, 4.203, 5.248], [8.758, 8.219, 9.317], [4.508, 9.357, 1.34], [2.315, 8.237, 1.791]], "O": [[5.751, 4.043, 1.127], [6.882, 8.778, 2.487], [6.193, 3.747, 4.355], [2.321, 5.628, 2.305], [7.835, 9.242, 6.268], [7.927, 5.419, 2.73], [9.203, 7.127, 5.698], [10.035, 0.269, 0.133], [1.576, 5.543, 6.882], [6.209, 7.684, 8.26], [2.907, 8.439, 9.239], [3.215, 9.649, 4.079], [9.527, 9.78, 4.44], [2.735, 3.674, 0.739], [0.074, 6.833, 2.035], [0.14, 4.273, 2.858], [6.122, 1.304, 2.137], [2.519, 1.054, 2.13], [5.532, 4.75, 8.704], [8.646, 0.735, 8.155], [4.087, 3.067, 3.15], [6.84, 6.389, 0.299], [1.65, 7.132, 4.344], [7.552, 3.255, 9.182], [0.636, 9.168, 6.649], [4.888, 2.2, 8.858], [2.248, 1.588, 9.169], [3.164, 1.389, 6.794], [4.859, 8.755, 6.398], [8.018, 2.06, 4.612], [9.419, 1.705, 2.582], [3.991, 6.461, 6.844], [9.071, 4.615, 0.579], [4.871, 5.812, 3.47]], "Si": [[8.111, 5.985, 6.386], [8.549, 9.903, 9.557], [9.509, 1.356, 4.191], [5.561, 5.374, 0.193], [3.331, 2.261, 8.162], [5.482, 7.301, 6.82], [6.249, 9.836, 1.462], [7.299, 3.271, 5.54], [6.148, 3.277, 8.32], [9.366, 5.358, 2.017], [1.613, 6.996, 2.754], [3.141, 9.614, 2.44], [3.205, 5.006, 6.681], [4.606, 4.345, 4.04], [8.788, 4.341, 9.008], [1.436, 4.7, 8.413], [7.566, 7.09, 9.056], [9.297, 8.811, 5.795], [2.678, 5.299, 0.744], [3.686, 8.009, 0.513]], "Y": [[2.669, 8.357, 5.895], [0.528, 1.377, 7.494], [0.55, 4.49, 4.993], [6.654, 6.952, 3.577], [6.498, 0.188, 7.527], [2.906, 1.877, 4.646], [0.821, 8.019, 9.904], [0.891, 2.139, 0.965], [7.416, 3.038, 2.477], [4.337, 2.225, 1.15]]}}, "run_times": ["a learned potential's quench at 7 K/ps in LAMMPS, 4 melts to a run, 4 runs (398 to 401 atoms): 3,495 to 5,015 s each on 4 vCPUs (AMD EPYC, Intel Xeon).", "a learned potential's quench of 6 small cells in LAMMPS (78 atoms): 282 s on 4 vCPUs (AMD EPYC).", "r²SCAN relaxation, 6 runs (78 to 81 atoms): 30 to 42 s each on 16 vCPUs (AMD EPYC, Intel Xeon).", "r²SCAN single point, 6 runs (78 to 81 atoms): 6 to 10 s each on 16 vCPUs (AMD EPYC, Intel Xeon).", "HSE06 single point, 6 runs (78 to 81 atoms): 12 to 32 s each on 16 vCPUs (AMD EPYC, Intel Xeon)."]}